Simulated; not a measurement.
{"reaction": "Ir(hfac)(CO)2 + N2H4 → Ir(hfac)(NH2)2(CO)2", "what": "Oxidative addition in the gas: the metal inserts into the N–NH2 bond of N2H4.", "abbreviations": {"hfac": "hexafluoroacetylacetonate, C5HO2F6"}, "about": "One reaction of two uncharged molecules in the gas. The first is a precursor for atomic layer or chemical vapour deposition, a fragment of one or the product of its earlier exchanges, and the other a co-reactant, etchant, by-product or radical that it may meet. Such reactions run where doses overlap, and are only analogues of those on a surface. The reaction was listed by rule, so the same pair may react faster in another way, and its molecules may never have been made. Each is taken as a monomer, though some, such as BH3 and many of Al's, dimerise. Formulas show which atoms are joined, and no multiple bonds.", "method": {"program": "PySCF 2.15.1, in Gaussian basis sets with density fitting. Elements beyond Kr have scalar-relativistic core potentials, and lighter ones no relativity.", "search": "The learned potential OrbMol-v2 searched each molecule's shapes, conformers and spins. It sought the path from random guesses with the bonds half made, and by drawing the free molecules together, and followed each saddle down on both sides. Isomers of one complex are taken to interconvert freely.", "structures": "The lowest few forms of each molecule and the lowest path's saddles were relaxed in ωB97X-D3(BJ), in def2-TZVP with def2-SVP on C and H. So were that path's intermediates, and the reactants' complex and the deepest one where the potential binds them by over 34 kJ/mol, in one whole spin. That functional also gave the harmonic vibrations (by finite differences), the dipoles, the Mayer bond orders and the Hirshfeld charges, whose free atoms are spherical, spin-restricted Hartree–Fock ones.", "energies": "Single points on those structures in def2-TZVPD, with no counterpoise correction. ωB97M-V is the main method, and each molecule has the spin that is lowest in it. Open shells are unrestricted, and so is a singlet saddle, pair's complex or molecule with a partly filled d shell, where ωB97X-D3(BJ) finds that lower. Those states were tested for stability only in that functional, from which the others start. The d⁰ molecules of Cr, Ru and Os were tested too, unless a doubt says otherwise, but are taken as open shells only where all four functionals prefer that by 8 kJ/mol or more, since exact exchange favours it. Other singlet molecules are restricted and untested. r²SCAN has no exact exchange, and usually puts barriers too low. Spin–orbit coupling is left out, but for the levels of free O, OH and halogen atoms, which are from separate first-order PBE0 runs in our DFT code.", "thermal_terms": "Ideal gases at 1 bar, of rigid rotors with unscaled harmonic vibrations, each in one conformer. The entropy of modes under about 100 cm⁻¹ is damped by Grimme's formula. All the methods share these terms.", "rates": "Transition-state theory from the free reactants over each saddle, with Eckart's tunnelling. That is in series with their meeting, as hard spheres 5 Å across, and with the products' parting, by detailed balance with such a meeting (or for a single product, with its falling apart at kT/h). They're forward rates, in the limit of high pressure, with any complex in a steady state. An error of 10 kJ/mol changes one eightfold at 300 °C. The shared entropies' error can be tenfold too, and isn't in the spread."}, "known_errors": ["Against measurements on small molecules, ωB97M-V missed three of our five marks. Its reaction enthalpies are off by 7 kJ/mol on average (8%) in 27 cases with no transition metal, which passed, and by 20 (24%) in 14 with one, which missed. Its 16 rates of abstraction are off threefold on average, which passed. Its 12 other rates are off twentyfold, and their changes between like cases by 106%, which missed. The worst are its only two of transition metals: Ti(NMe2)4 with NH3 is ten million times too slow, for no known reason, and Fe(CO)4 with H2, which changes spin, 20,000 times too fast. Its 20 activation energies are off by 7 kJ/mol (42%), which missed. In that order CCSD(T), which lacks that Ti case, is off by 6%, 16%, elevenfold, eightfold and 21%. Four more cases have no calculated rate. Nearly all the rates are of silanes and germanes, and none is of Mo, W, Ru, Rh or Ir, nor of an exchange between centres, a silylation, an addition to an oxo or a transfer of O.", "In 47 random cases with a rate, most of them small, a separate search from other random starts gave one over ten times higher in 1 (2%), by 300,000 times, and over ten times lower in 2.", "DFT refines only the potential's lowest saddle for a stage, unless that fails. "], "molecules": {"Ir(hfac)(CO)2": {"spin": "singlet", "charges_e": ["Ir +0.10"], "dipole_D": 0.32, "symmetry_number": 2}, "N2H4": {"spin": "singlet", "reacting_bonds": ["N–N 1.42 Å, order 1.08"], "charges_e": ["N -0.23"], "dipole_D": 2.04, "symmetry_number": 2}, "Ir(hfac)(NH2)2(CO)2": {"spin": "singlet", "reacting_bonds": ["Ir–N 2.03 Å, order 1.01", "Ir–N 2.02 Å, order 0.89"], "charges_e": ["Ir +0.34"], "dipole_D": 1.37, "symmetry_number": 1}}, "the_parted_bond_in_the_product": "N–N 2.92 Å, order 0.00", "reaction_enthalpy_at_298_K_kJ_mol": {"ωB97M-V": -38.4, "PW6B95-D3(BJ)": -23.0, "PBE0-D3(BJ)": -27.3, "r²SCAN-D4": -53.2, "range": "30.2 kJ/mol, 85% of their mean size", "signs": "agree"}, "of_which_zero_point_kJ_mol": -2.7, "reaction_entropy_at_298_K_J_mol_K": -160.0, "ωB97M-V_reaction_free_energy_at_1_bar_kJ_mol": {"100 °C": 21.6, "200 °C": 37.6, "300 °C": 53.2, "400 °C": 68.4}, "paths": [{"whole_spin": "singlet", "tries": 324, "path": "The lowest found. A lower one may exist.", "stages": [{"saddle_between": "the reactants' complex and the product, by descents on the potential, whose saddle is like this one", "imaginary_mode_cm-1": "707i", "enthalpy_over_the_free_reactants_at_298_K_kJ_mol": {"ωB97M-V": 179.8, "PW6B95-D3(BJ)": 170.5, "PBE0-D3(BJ)": 172.1, "r²SCAN-D4": 135.9, "range": "43.9 kJ/mol, 27% of their mean size", "signs": "agree"}, "of_which_zero_point_kJ_mol": -5.5, "entropy_at_298_K_J_mol_K": -164.3, "parting": ["N–N 2.04 Å, order 0.56"], "forming": ["Ir–N 2.00 Å, order 0.80", "Ir–N 2.23 Å, order 0.50"], "charge_on_the_first_reactants_atoms_e": -0.13, "spin_on_them": 0.38, "structure_Å": "Ir 0.00 0.00 0.00; C -1.09 1.20 0.89; O -1.79 1.92 1.44; C 1.42 1.26 -0.02; O 2.28 2.00 -0.02; O 1.06 -1.41 -1.07; C 1.21 -1.65 -2.32; C 1.00 -2.86 -2.93; H 1.28 -3.00 -3.97; C 0.39 -3.97 -2.22; O -0.14 -3.96 -1.12; C 0.42 -5.32 -3.00; F 1.70 -5.71 -3.21; F -0.16 -5.18 -4.21; F -0.21 -6.29 -2.34; C 1.72 -0.47 -3.17; F 2.78 0.12 -2.57; F 2.10 -0.83 -4.40; F 0.76 0.47 -3.29; N -1.37 -1.45 -0.09; H -2.24 -1.50 0.42; H -1.15 -2.30 -0.59; N -0.01 -1.74 1.40; H -0.76 -1.94 2.06; H 0.24 -2.61 0.93"}], "lowest_complexes_found": [{"what": "the reactants' complex", "enthalpy_over_the_free_reactants_at_298_K_kJ_mol": {"ωB97M-V": -37.2, "PW6B95-D3(BJ)": -30.5, "PBE0-D3(BJ)": -34.9, "r²SCAN-D4": -34.7, "range": "6.7 kJ/mol, 20% of their mean size", "signs": "agree"}, "entropy_at_298_K_J_mol_K": -147.4, "parting": ["N–N 1.44 Å, order 1.06"], "forming": ["Ir–N 3.04 Å, order 0.00", "Ir–N 2.12 Å, order 0.54"], "charge_on_the_first_reactants_atoms_e": -0.25}]}], "rates": {"°C": [100, 200, 300, 400], "log10_rate_constant_cm3_per_molecule_and_s": {"ωB97M-V": [-40.1, -34.7, -31.1, -28.6], "PW6B95-D3(BJ)": [-38.8, -33.7, -30.3, -27.8], "PBE0-D3(BJ)": [-39.0, -33.8, -30.4, -28.0], "r²SCAN-D4": [-34.0, -29.8, -27.1, -25.2], "range": [6.1, 4.9, 4.0, 3.4]}, "ωB97M-V_log10_chance_per_collision": [-30.7, -25.3, -21.8, -19.3], "ωB97M-V_limited_at_300_°C_by": "a saddle", "ωB97M-V_tunnelling_factor_at_the_highest_saddle": [1.4, 1.2, 1.1, 1.1]}, "doubts": ["A single product has to lose its energy in collisions, so at a reactor's low pressure the rate can be far lower, or the product may fall apart in another way.", "Some of these results are doubtful; see the notes after them."], "notes_on_the_results": {"doubts": ["The singlet saddle mixes spins (⟨S²⟩ is 0.19 in ωB97M-V, for 0), so one determinant describes it poorly, and nothing was projected out."]}, "run_times": ["search over shapes, conformers and spins, with the learned potential OrbMol-v2, 2 runs (6 to 19 atoms): 16 to 81 s each on 4 vCPUs (AMD EPYC).", "ωB97X-D3(BJ) relaxations and vibrations, and single points in four functionals, in PySCF, 2 runs (19 to 25 atoms): 2,594 to 17,643 s each on 32 vCPUs (AMD EPYC).", "ωB97X-D3(BJ) relaxations and vibrations, and single points in four functionals, in PySCF (6 atoms): 35 s on 4 vCPUs (AMD EPYC).", "search over shapes, conformers and spins, with the learned potential OrbMol-v2 (25 atoms): 210 s on 16 vCPUs (AMD EPYC).", "search for a reaction's path, with the learned potential OrbMol-v2, 3 runs (25 atoms): 1,360 to 2,287 s each on 16 vCPUs (AMD EPYC).", "ωB97X-D3(BJ) saddle search and vibrations, and single points in four functionals, in PySCF (25 atoms): 13,980 s on 32 vCPUs (AMD EPYC).", "ωB97X-D3(BJ) relaxation of a complex, its vibrations, and single points in four functionals, in PySCF (25 atoms): 5,879 s on 32 vCPUs (Intel Xeon)."]}